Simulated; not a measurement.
{"formula": "GdPd5As", "space_group": "P4/mmm", "property": "magnetic ground state among collinear orders", "method": {"name": "r²SCAN", "program": "dft", "known_error": "On compounds whose moments are Gd's in our tests, it told rightly whether a magnet has a net moment or is an antiferromagnet in 74 of 88, and gave a net moment to 14 of the 68 antiferromagnets. Its competing phases and elements may have used any of our builds. Put on one zero, their energies agreed within 0.13 meV per atom in nine of ten, but about one magnetic run in fifty ended in another state."}, "notes": ["The moments are spins alone, and a site's is that within a sphere whose radius is about 0.4 of its atom's shortest bond.", "r²SCAN can choose the wrong magnetic order in a metal."], "caution": "Some of these results are doubtful; see the notes after them.", "values": {"magnetic_order": "antiferromagnetic", "kind_of_order_is_decided_in_this_method": false, "net_moment_μB_per_formula_unit": 0.0, "site_moments_μB": {"Gd": [7.02, -7.02]}, "list_of_orders": [{"order": "the ground state's order (spins opposed in all of the Gd–Gd pairs at 4.10 Å and all at 7.13 Å)", "energy_meV_per_magnetic_atom": -1.8}, {"order": "spins opposed in none of the Gd–Gd pairs at 4.10 Å and all at 7.13 Å", "energy_meV_per_magnetic_atom": -1.5}, {"order": "spins opposed in half of the Gd–Gd pairs at 4.10 Å and all at 7.13 Å", "energy_meV_per_magnetic_atom": -1.5}, {"order": "spins opposed in all of the Gd–Gd pairs at 4.10 Å and none at 7.13 Å", "energy_meV_per_magnetic_atom": -0.6}, {"order": "parallel spins", "energy_meV_per_magnetic_atom": 0}]}, "structure": {"cell": {"a": 4.095, "c": 7.129}, "sites": [["Gd", "1a", 0, 0, 0], ["Pd", "1c", 0.5, 0.5, 0], ["Pd", "4i", 0, 0.5, 0.2935], ["As", "1d", 0.5, 0.5, 0.5]], "relaxed_in": "r²SCAN", "starting_structure": "a guess, made by putting other elements into another crystal's structure, and relaxing or resizing it with learned potentials"}, "ground_state": {"method": "r²SCAN", "program": "dft", "energy_above_hull_meV_per_atom": 0}, "notes_on_the_results": {"notes": ["By their coarse meshes of k-points, the list's energies can be several meV off.", "The magnetic order is undecided, since the lowest states are too close to rank with confidence. One of them has a net moment of 7.1 μB per formula unit, and the values are for another. Spins are opposed in all of the Gd–Gd pairs at 4.10 Å and in none at 5.79 Å. The spins form alternating (111) layers, 2.7 Å apart.", "This is the lowest state found from six collinear starts. The list's distances and energies, per Gd, are from rougher runs with fewer k-points, on the structure relaxed from parallel spins. With the full k-points, and relaxed only where that promised a gain, this state lies 1.8 meV per Gd below parallel spins. Relaxing this order promised next to no gain, so its structure is the one to which the parallel start relaxed. The list leaves out further states, from +1.7 up."]}}